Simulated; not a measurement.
{"property": "nucleation of a metal on a surface: a small cluster", "metal": "Rh", "atoms": 3, "substrate": "α-cristobalite SiO₂(101) with 4.9 Si–H per nm²", "series": ["Rh clusters on α-cristobalite SiO₂(101) with 4.9 Si–H per nm², by the number of atoms", "Clusters of 3 atoms on α-cristobalite SiO₂(101) with 4.9 Si–H per nm², by the metal", "Clusters of 3 Rh atoms, by the substrate"], "slab": "The slab was cut from the bulk crystal, with two sheets of tetrahedra. Its lowest layers are held at the bulk's places, and their cut bonds are capped with H. Its top was annealed with the learned potential PET-MAD-S 1.6, and r²SCAN+rVV10 then chose among several forms. Its cell has 104 atoms.", "method": "Plane-wave PAW DFT, with a dipole correction, a 2×2 k-mesh and 0.03 eV of Gaussian smearing, from which the energies are extrapolated to none. r²SCAN+rVV10 (cutoff 570 eV) chose the structures. PBEsol (510 eV) and rev-vdW-DF2 (510 eV) relaxed those again wherever they give a value, with no wider search. All are on r²SCAN+rVV10's lattice. In the DFT code each final energy had a search for lower electronic states with collinear spins, which doesn't try every magnetic order. There is no spin–orbit, zero-point or thermal term, and no vibrations were calculated. The free atom is in each method's lowest state, which needn't be the real atom's.", "search": "The learned potentials PET-MAD-S v1.6.0 and PET-OMat-S v1.0.0 (with D3) and a third one relaxed 530 random, grown and altered starts, and any that split or came within 4.3 Å of its periodic image was dropped. r²SCAN+rVV10 at 450 eV on a 1×1 k-mesh shifted off Γ began to relax 9 of their low structures, and went on with 2, of which 1 had the full settings. A potential also chose some of the relaxations' steps, but every structure here ends on DFT's own forces (at most 0.06 eV/Å, or 0.08 in the other relaxed methods).", "definitions": "On the learned potentials most of this metal's clusters break bonds of this surface, so flat and heaped ones aren't compared. The energies are of the lowest structure that was met by relaxing clusters onto the surface, and include any reaction, so the binding against free atoms is only a lower bound. A positive binding is a gain.", "known_errors": "This method missed our own marks against measurements. In r²SCAN+rVV10, dimers' binding on metals had a median error of 47% (0.09 eV; always guessing the measured median gives 34%), too strong in 6 of 14, with the right sign in 10 of 11 changes over 0.1 eV. Lone atoms' binding, nearly all on metals, had a median error of 26% (0.53 eV; always guessing the measured median gives 15%), too strong in 21 of 26, with the right sign in 48 of 62 changes over 0.1 eV. Whether the flat cluster of six is the lower gave the observed wetting in 50 of 59 pairs, and wrongly said 'wets' in 9 and 'does not wet' in 0, while guessing that metals alone are wetted gets 50. No nitride, silica or passivated face was among these. A search of twice the effort from another seed, on 5 random pairs of this sort, ended over 0.1 eV lower for 3 of 10 structures and as much higher for 1 (by at most 0.6 eV, or 4% of that one's binding against free atoms).", "doubts": ["Some of these results are doubtful; see the notes after them."], "energies_eV": {"energy per atom over the bulk metal": {"r²SCAN+rVV10": 2.16, "PBEsol": 2.1, "rev-vdW-DF2": 2.18}, "binding per atom, against free atoms": {"r²SCAN+rVV10": 3.62, "PBEsol": 4.57, "rev-vdW-DF2": 3.94}}, "structures_in_r²SCAN+rVV10": {"surface_cell_ang": [[12.86, 0.0], [-2.05, 12.69]], "lowest": {"shape": "a line", "distances_between_neighbours_ang": [2.44, 2.44], "each_atom's_nearest_in_the_slab_ang": ["H 1.52, Si 2.27", "H 1.56, Si 2.23, O 2.32", "H 1.55, Si 2.22, O 2.36"], "heights_over_the_clean_slab's_highest_atom_but_H_ang": [1.21, 1.1, 1.14], "slab_bonds_parted": {"H–Si": 3}, "largest_move_of_a_slab_atom_but_H_ang": 0.43, "bader_charge_e": -1.19, "atoms'_Hirshfeld_moments_muB": [0.4, 0.4, 0.3], "moment_of_the_cell_muB": 1.0, "highest_filled_and_lowest_empty_level_on_the_mesh_from_the_vacuum_eV": [-5.21, -4.49], "binding_within_the_cluster_lifted_off_and_frozen_eV": 4.11, "binding_of_that_frozen_cluster_to_the_slab_eV": 6.76, "distance_to_its_periodic_image_ang": 9.6, "atoms_from_its_middle_ang": ["Rh -0.04 -0.04 0.06", "Rh 1.86 -1.58 -0.05", "Rh -1.82 1.62 -0.01"], "nearest_slab_atoms_ang": ["H 0.76 0.71 1.12", "H -2.67 0.77 0.96", "H 0.80 -2.26 0.87", "Si -2.69 0.32 -1.59", "Si 1.06 -2.91 -1.64", "Si 0.89 1.51 -1.31", "O 3.35 -0.67 -1.58", "O -0.37 2.57 -1.62", "O -1.84 -1.10 -1.66", "H -2.73 4.23 0.06", "H 4.62 -1.94 0.13", "Si 2.26 -0.62 -2.83", "Si -1.51 2.61 -2.81", "O -2.30 1.20 -2.95", "O 1.51 -2.05 -3.00", "O 1.24 0.62 -2.64", "Si 4.79 -1.41 -1.24", "O 1.81 -4.37 -1.71", "O -2.48 3.84 -2.44"]}}, "lone_adatom": {"in_r²SCAN+rVV10": {"each_atom's_nearest_in_the_slab_ang": ["H 1.55, Si 2.21, O 2.42"], "heights_over_the_clean_slab's_highest_atom_but_H_ang": [0.8], "slab_bonds_parted": {"H–Si": 1}, "largest_move_of_a_slab_atom_but_H_ang": 0.46, "bader_charge_e": -0.35, "atoms'_Hirshfeld_moments_muB": [0.9], "moment_of_the_cell_muB": 1.0, "highest_filled_and_lowest_empty_level_on_the_mesh_from_the_vacuum_eV": [-5.64, -3.64]}}, "free_atom's_unpaired_electrons": {"r²SCAN+rVV10": 3.0, "PBEsol": 3.0, "rev-vdW-DF2": 3.0, "HSE06+D3(BJ)": 3.0}, "bulk_metal_cohesive_energy_eV": {"r²SCAN+rVV10": 5.79, "PBEsol": 6.67, "rev-vdW-DF2": 6.11}, "clean_slab_in_r²SCAN+rVV10": {"band_edges_from_the_vacuum_on_a_2x2_mesh_through_Gamma_eV": [-8.14, -0.75]}, "other_runs": "Those of the lone adatom, the clean slab and the other references are in this pair's record of two atoms, and each smaller cluster's in its own.", "notes_on_the_results": {"doubts": ["Where a surface reacts, a wider search often finds a lower lone adatom, and this one has had none. So no binding of a lone adatom, or against one, is given.", "On the learned potentials, bonds of the slab parted under 100% of the clusters of four that were let down on it. Such structures are many, so a lower one may well have been missed, for the lone adatom too."]}, "run_times": ["relaxations with a learned potential, and not DFT, 2 runs (107 atoms): 16 to 27 s each on one shared H100.", "search for a cluster's structures on the learned potential PET-MAD-S v1.6.0 (107 atoms): 1,784 s on 8 vCPUs (AMD EPYC).", "search for a cluster's structures on the learned potential PET-OMat-S v1.0.0 (107 atoms): 1,451 s on 8 vCPUs (AMD EPYC).", "r²SCAN+rVV10 points of a first look at a cluster, in the DFT code, 2 runs (107 atoms): 228 to 235 s each on 8 vCPUs (AMD EPYC 9755, Intel Xeon).", "r²SCAN+rVV10 points of a first look at a cluster (first steps chosen on PET-MAD-S v1.6.0, corrected to them), in the DFT code, 4 runs (107 atoms): 155 to 452 s each on 8 vCPUs (AMD EPYC, AMD EPYC 9755, Intel Xeon).", "r²SCAN+rVV10 points of a first look at a cluster (first steps chosen on PET-OMat-S v1.0.0, corrected to them), in the DFT code, 3 runs (107 atoms): 155 to 368 s each on 8 vCPUs (AMD EPYC, AMD EPYC 9755, Intel Xeon).", "r²SCAN+rVV10 points that relax a cluster (first steps chosen on PET-OMat-S v1.0.0, corrected to them), in the DFT code (107 atoms): 221 s on 8 vCPUs (Intel Xeon).", "r²SCAN+rVV10 points that relax a cluster (first steps chosen on PET-MAD-S v1.6.0, corrected to them), in the DFT code (107 atoms): 789 s on 8 vCPUs (Intel Xeon).", "r²SCAN+rVV10 points that relax a cluster, with the search for lower states (first steps chosen on PET-MAD-S v1.6.0, corrected to them), in the DFT code (107 atoms): 837 s on 16 vCPUs (Intel Xeon).", "PBEsol points that relax a cluster, with the search for lower states (first steps chosen on PET-MAD-S v1.6.0, corrected to them), in the DFT code (107 atoms): 292 s on 16 vCPUs (Intel Xeon).", "rev-vdW-DF2 points that relax a cluster, with the search for lower states (first steps chosen on PET-MAD-S v1.6.0, corrected to them), in the DFT code (107 atoms): 554 s on 16 vCPUs (Intel Xeon).", "r²SCAN+rVV10 single points of a cluster lifted off its slab, with the search for lower states, in the DFT code (3 atoms): 1,464 s on 8 vCPUs (Intel Xeon)."]}